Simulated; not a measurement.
{"property": "nucleation of a metal on a surface: a small cluster, flat against heaped", "metal": "Co", "atoms": 2, "substrate": "α-cristobalite SiO₂(101) with 4.9 Cl per nm²", "series": ["Co clusters on α-cristobalite SiO₂(101) with 4.9 Cl per nm², by the number of atoms", "Clusters of 2 atoms on α-cristobalite SiO₂(101) with 4.9 Cl per nm², by the metal", "Clusters of 2 Co atoms, by the substrate"], "slab": "The slab was cut from the bulk crystal, with two sheets of tetrahedra. Its lowest layers are held at the bulk's places, and their cut bonds are capped with H. Its top was annealed with the learned potential PET-MAD-S 1.6, and r²SCAN+rVV10 then chose among several forms. Its cell has 104 atoms.", "method": "Plane-wave PAW DFT, with a dipole correction, a 2×2 k-mesh and 0.03 eV of Gaussian smearing, from which the energies are extrapolated to none. r²SCAN+rVV10 (cutoff 570 eV) chose the structures. PBEsol (510 eV) and rev-vdW-DF2 (510 eV) relaxed those again wherever they give a value, with no wider search. All are on r²SCAN+rVV10's lattice. HSE06+D3(BJ) (510 eV) gives single points on r²SCAN+rVV10's structures. In the DFT code each final energy had a search for lower electronic states with collinear spins, which doesn't try every magnetic order. There is no spin–orbit, zero-point or thermal term, and no vibrations were calculated. The free atom is in each method's lowest state, which needn't be the real atom's.", "search": "The learned potentials PET-MAD-S v1.6.0 and PET-OMat-S v1.0.0 (with D3) and a third one relaxed 406 random, grown and altered starts, some of them as deep as the lone adatom, and any that split or came within 4.3 Å of its periodic image was dropped. r²SCAN+rVV10 at 450 eV on a 1×1 k-mesh shifted off Γ began to relax 29 of their low structures, and went on with 11, of which 5 had the full settings. A potential also chose some of the relaxations' steps, but every structure here ends on DFT's own forces (at most 0.06 eV/Å, or 0.08 in the other relaxed methods).", "definitions": "A cluster is heaped if an atom sits on top of others, or stands over 1.2 Å above one and clearly further from the slab, so an upright one counts. Any other is called flat, and can be tilted, puckered or even three-dimensional. Either may be a saddle. One under which a bond of the slab has parted counts apart, as reacted. Reactions, alloying and defects weren't searched for. But for their difference, the energies are of the lower of flat and heaped, and a positive binding is a gain.", "known_errors": "This method missed our own marks against measurements. In r²SCAN+rVV10, dimers' binding on metals had a median error of 47% (0.09 eV; always guessing the measured median gives 34%), too strong in 6 of 14, with the right sign in 10 of 11 changes over 0.1 eV. Lone atoms' binding, nearly all on metals, had a median error of 26% (0.53 eV; always guessing the measured median gives 15%), too strong in 21 of 26, with the right sign in 48 of 62 changes over 0.1 eV. Whether the flat cluster of six is the lower gave the observed wetting in 50 of 59 pairs, and wrongly said 'wets' in 9 and 'does not wet' in 0, while guessing that metals alone are wetted gets 50. No nitride, silica or passivated face was among these. A search of twice the effort from another seed, on 25 random pairs of this sort, ended over 0.1 eV lower for 8 of 129 structures and as much higher for 1 (by at most 1.2 eV, or 11% of that one's binding against free atoms). It found 6 forms that the first hadn't, and missed 3. With a denser mesh (and a metal one layer thicker) or a wider sheet, the binding per atom of 12 clusters of four against free atoms moved by at most 0.09 eV (2%). Heaped less flat moved by at most 0.11 eV (10% of its mean size), but for one case whose new search missed the lowest heap, by 2.0 eV.", "doubts": ["Some of these results are doubtful; see the notes after them."], "energies_eV": {"heaped less flat, for the whole cluster (positive if flat is lower)": {"r²SCAN+rVV10": 0.16, "rev-vdW-DF2": -0.02, "HSE06+D3(BJ)": 0.17}, "binding per atom, against lone adatoms": {"r²SCAN+rVV10": 0.66, "rev-vdW-DF2": 0.56, "HSE06+D3(BJ)": 0.91}, "binding of the last atom, against a lone adatom": {"r²SCAN+rVV10": 1.32, "rev-vdW-DF2": 1.11, "HSE06+D3(BJ)": 1.82}, "energy per atom over the bulk metal": {"r²SCAN+rVV10": 3.47, "rev-vdW-DF2": 3.59}, "binding per atom, against free atoms": {"r²SCAN+rVV10": 1.42, "rev-vdW-DF2": 1.58, "HSE06+D3(BJ)": 0.95}}, "agreement_on_the_sign": {"heaped less flat, for the whole cluster (positive if flat is lower)": "too close to tell, as a value is within 0.05 eV of zero", "binding per atom, against lone adatoms": "all 3 methods agree"}, "changes_of_form": ["In PBEsol the flat cluster reacted with the surface.", "Of the flat structures that r²SCAN+rVV10 followed, 5 reacted with the surface. So the one that is given may be barely stable, or a saddle."], "reacted_over_the_lowest_intact_in_r²SCAN+rVV10_eV": -2.16, "structures_in_r²SCAN+rVV10": {"surface_cell_ang": [[12.86, 0.0], [-2.05, 12.69]], "flat": {"shape": "a line", "raised_atoms": 0, "distances_between_neighbours_ang": [2.2], "each_atom's_nearest_in_the_slab_ang": ["Cl 2.40", "Cl 2.39"], "heights_over_the_clean_slab's_highest_atom_but_H_ang": [0.41, 0.42], "largest_move_of_a_slab_atom_but_H_ang": 0.3, "bader_charge_e": 0.12, "atoms'_Hirshfeld_moments_muB": [2.0, 2.0], "moment_of_the_cell_muB": 4.0, "highest_filled_and_lowest_empty_level_on_the_mesh_from_the_vacuum_eV": [-3.57, -2.01], "binding_within_the_cluster_lifted_off_and_frozen_eV": 2.01, "binding_of_that_frozen_cluster_to_the_slab_eV": 0.83, "distance_to_its_periodic_image_ang": 10.8, "atoms_from_its_middle_ang": ["Co -1.04 -0.36 0.00", "Co 1.04 0.36 0.00"], "nearest_slab_atoms_ang": ["Cl 2.31 2.18 -0.89", "Cl -3.39 -0.64 -0.39", "O -1.84 1.01 -2.29", "Si -3.11 0.04 -2.32", "Si 2.15 1.41 -2.80", "O -0.66 -2.29 -2.75", "O 0.65 1.10 -3.28"]}, "heaped": {"shape": "a line", "raised_atoms": 1, "distances_between_neighbours_ang": [2.18], "each_atom's_nearest_in_the_slab_ang": ["Cl 3.94", "Cl 2.35, Cl 2.39"], "heights_over_the_clean_slab's_highest_atom_but_H_ang": [2.77, 0.86], "largest_move_of_a_slab_atom_but_H_ang": 0.08, "bader_charge_e": 0.1, "atoms'_Hirshfeld_moments_muB": [2.2, 1.8], "moment_of_the_cell_muB": 4.0, "highest_filled_and_lowest_empty_level_on_the_mesh_from_the_vacuum_eV": [-3.44, -2.27], "binding_within_the_cluster_lifted_off_and_frozen_eV": 2.01, "binding_of_that_frozen_cluster_to_the_slab_eV": 0.66, "distance_to_its_periodic_image_ang": 12.0, "atoms_from_its_middle_ang": ["Co -0.05 -0.52 0.95", "Co 0.05 0.52 -0.95"], "nearest_slab_atoms_ang": ["Cl 1.85 1.79 -1.78", "Cl -1.83 1.25 -2.26", "Cl 1.77 -1.83 -2.29"]}, "reacted": {"shape": "a line", "distances_between_neighbours_ang": [2.25], "each_atom's_nearest_in_the_slab_ang": ["O 2.21, Si 2.40, Cl 2.41, Cl 2.53", "Cl 2.11, Si 2.28"], "heights_over_the_clean_slab's_highest_atom_but_H_ang": [-0.81, -0.03], "slab_bonds_parted": {"Cl–Si": 1}, "largest_move_of_a_slab_atom_but_H_ang": 2.47, "bader_charge_e": 0.9, "atoms'_Hirshfeld_moments_muB": [1.9, 2.0], "moment_of_the_cell_muB": 4.0, "highest_filled_and_lowest_empty_level_on_the_mesh_from_the_vacuum_eV": [-5.46, -3.68], "distance_to_its_periodic_image_ang": 11.1, "atoms_from_its_middle_ang": ["Co 0.91 -0.54 -0.39", "Co -0.91 0.54 0.39"], "nearest_slab_atoms_ang": ["Cl -1.58 0.77 2.37", "O -0.05 -1.45 -2.16", "Si -0.95 -0.04 -1.82", "Cl 2.63 0.94 0.43", "Cl 2.45 -2.52 -0.09", "O 3.00 0.38 -2.48", "Si 2.85 1.65 -1.49", "O -0.44 1.02 -2.98", "O -2.45 -0.49 -2.38", "Cl -1.10 3.93 0.34"]}}, "states_in_HSE06+D3(BJ)": {"flat": {"moment_of_the_cell_muB": 4.0, "highest_filled_and_lowest_empty_level_on_the_mesh_from_the_vacuum_eV": [-4.31, -1.69]}, "heaped": {"moment_of_the_cell_muB": 4.0, "highest_filled_and_lowest_empty_level_on_the_mesh_from_the_vacuum_eV": [-4.22, -2.0]}, "clean slab": {"band_edges_from_the_vacuum_on_a_2x2_mesh_through_Gamma_eV": [-9.26, -1.52]}, "D3's_part_of_heaped_less_flat_which_can_jump_with_coordination_eV": 0.24}, "lone_adatom": {"binding_against_the_free_atom_eV": {"r²SCAN+rVV10": 0.76, "rev-vdW-DF2": 1.03, "HSE06+D3(BJ)": 0.03}, "in_r²SCAN+rVV10": {"each_atom's_nearest_in_the_slab_ang": ["O 2.11, Si 2.27, Cl 2.31"], "heights_over_the_clean_slab's_highest_atom_but_H_ang": [-1.14], "largest_move_of_a_slab_atom_but_H_ang": 0.49, "bader_charge_e": 0.37, "atoms'_Hirshfeld_moments_muB": [1.4], "moment_of_the_cell_muB": 1.0, "highest_filled_and_lowest_empty_level_on_the_mesh_from_the_vacuum_eV": [-4.43, -2.5]}}, "free_atom's_unpaired_electrons": {"r²SCAN+rVV10": 3.0, "PBEsol": 3.0, "rev-vdW-DF2": 3.0, "HSE06+D3(BJ)": 3.0}, "bulk_metal_cohesive_energy_eV": {"r²SCAN+rVV10": 4.89, "PBEsol": 5.82, "rev-vdW-DF2": 5.17}, "fcc_Co_over_the_hcp_that_is_the_reference_eV": {"r²SCAN+rVV10": -0.04, "PBEsol": 0.02, "rev-vdW-DF2": 0.02}, "clean_slab_in_r²SCAN+rVV10": {"band_edges_from_the_vacuum_on_a_2x2_mesh_through_Gamma_eV": [-8.56, -1.8]}, "notes_on_the_results": {"doubts": ["The lone adatom lies 1.1 Å below the slab's highest atom but H, and so in the surface or a hollow of it.", "In r²SCAN+rVV10 the lone adatom has sunk into the surface, while 2 of the 2 atoms of the cluster that the energies use lie over 1.5 Å higher. So its bindings against lone adatoms include the cost of bringing those up, and don't say how atoms bind when they meet on top of the surface.", "With 1 and 2 Co a reacted structure lies lower in r²SCAN+rVV10, so the intact ones that the energies use are only metastable."]}, "run_times": ["relaxations with a learned potential, and not DFT, 6 runs (105 to 106 atoms): 1 to 9 s each on one shared H100.", "search for a cluster's structures on the learned potential PET-MAD-S v1.6.0, 2 runs (105 to 106 atoms): 199 to 565 s each on 8 vCPUs (Intel Xeon).", "search for a cluster's structures on the learned potential PET-OMat-S v1.0.0, 2 runs (105 to 106 atoms): 251 to 351 s each on 8 vCPUs (Intel Xeon).", "r²SCAN+rVV10 points of a first look at a cluster, in the DFT code, 16 runs (105 to 106 atoms): 284 to 7,454 s each on 8 vCPUs (AMD EPYC, AMD EPYC 9755, Intel Xeon).", "r²SCAN+rVV10 points of a first look at a cluster (first steps chosen on PET-MAD-S v1.6.0, corrected to them), in the DFT code, 7 runs (105 to 106 atoms): 207 to 298 s each on 8 vCPUs (AMD EPYC, AMD EPYC 9755, Intel Xeon).", "r²SCAN+rVV10 points of a first look at a cluster (first steps chosen on PET-OMat-S v1.0.0, corrected to them), in the DFT code, 9 runs (105 to 106 atoms): 216 to 794 s each on 8 vCPUs (AMD EPYC, AMD EPYC 9755, Intel Xeon).", "r²SCAN+rVV10 points that relax a cluster, in the DFT code, 12 runs (105 to 106 atoms): 221 to 4,142 s each on 8 vCPUs (AMD EPYC, AMD EPYC 9755, Intel Xeon).", "r²SCAN+rVV10 points that relax a cluster, with the search for lower states, in the DFT code, 4 runs (106 atoms): 694 to 2,852 s each on 16 vCPUs (AMD EPYC, Intel Xeon).", "search for a cluster's structures at the lone adatom's depth, on the learned potential PET-MAD-S v1.6.0, 2 runs (106 atoms): 117 to 159 s each on 16 vCPUs (AMD EPYC, Intel Xeon).", "search for a cluster's structures at the lone adatom's depth, on the learned potential PET-OMat-S v1.0.0, 2 runs (106 atoms): 151 to 236 s each on 16 vCPUs (AMD EPYC).", "r²SCAN+rVV10 points of a first look at a cluster (first steps chosen on PET-MAD-S v1.6.0, corrected to them), in the DFT code, 2 runs (106 atoms): 27 to 28 s each on one H100.", "r²SCAN+rVV10 points of a first look at a cluster (first steps chosen on PET-OMat-S v1.0.0, corrected to them), in the DFT code, 3 runs (106 atoms): 21 to 26 s each on one H100.", "r²SCAN+rVV10 points that relax a cluster (first steps chosen on PET-OMat-S v1.0.0, corrected to them), in the DFT code, 2 runs (106 atoms): 40 to 64 s each on one H100.", "r²SCAN+rVV10 points that relax a cluster, with the search for lower states (first steps chosen on PET-OMat-S v1.0.0, corrected to them), in the DFT code (106 atoms): 40 s on one H100.", "PBEsol points that relax a cluster, with the search for lower states, in the DFT code, 4 runs (105 to 106 atoms): 266 to 2,206 s each on 16 vCPUs (Intel Xeon).", "rev-vdW-DF2 points that relax a cluster, with the search for lower states, in the DFT code, 2 runs (106 atoms): 1,354 to 1,610 s each on 16 vCPUs (Intel Xeon, Intel Xeon Platinum 8488C).", "HSE06+D3(BJ) single point of a cluster on its slab, with the search for lower states, in the DFT code, 2 runs (106 atoms): 4,699 to 8,961 s each on 32 vCPUs (AMD EPYC 9755, Intel Xeon).", "r²SCAN+rVV10 single points of a cluster lifted off its slab, with the search for lower states, in the DFT code, 2 runs (2 atoms): 319 to 855 s each on 8 vCPUs (AMD EPYC 9755, Intel Xeon).", "r²SCAN+rVV10 relaxation of a clean slab (104 atoms): 277 s on 16 vCPUs (AMD EPYC).", "test of whether clusters break a slab's bonds, on the learned potential PET-MAD-S v1.6.0 (108 atoms): 225 s on 4 vCPUs (Intel Xeon).", "test of whether clusters break a slab's bonds, on the learned potential PET-OMat-S v1.0.0 (108 atoms): 188 s on 4 vCPUs (Intel Xeon).", "drawing of a cluster's random starts, 14 runs (105 to 110 atoms): 2 to 3 s each on 4 vCPUs (AMD EPYC, Intel Xeon).", "r²SCAN+rVV10 points that relax a cluster (first steps chosen on PET-MAD-S v1.6.0, corrected to them), in the DFT code (105 atoms): 941 s on 8 vCPUs (AMD EPYC 9755).", "r²SCAN+rVV10 points that relax a cluster (first steps chosen on PET-OMat-S v1.0.0, corrected to them), in the DFT code (105 atoms): 687 s on 8 vCPUs (AMD EPYC).", "r²SCAN+rVV10 points that relax a cluster, with the search for lower states (first steps chosen on PET-OMat-S v1.0.0, corrected to them), in the DFT code (105 atoms): 798 s on 16 vCPUs (Intel Xeon 6975P-C).", "r²SCAN+rVV10 points that relax a cluster, with the search for lower states (first steps chosen on PET-MAD-S v1.6.0, corrected to them), in the DFT code (105 atoms): 1,678 s on 16 vCPUs (Intel Xeon).", "PBEsol relaxation of a clean slab, 2 runs (104 atoms): 86 to 239 s each on 16 vCPUs (AMD EPYC 9755, Intel Xeon 6975P-C).", "PBEsol points that relax a cluster, with the search for lower states (first steps chosen on PET-OMat-S v1.0.0, corrected to them), in the DFT code (105 atoms): 1,342 s on 16 vCPUs (Intel Xeon).", "rev-vdW-DF2 relaxation of a clean slab, 2 runs (104 atoms): 60 to 262 s each on 16 vCPUs (AMD EPYC, Intel Xeon 6975P-C).", "rev-vdW-DF2 points that relax a cluster, with the search for lower states (first steps chosen on PET-OMat-S v1.0.0, corrected to them), in the DFT code (105 atoms): 351 s on 16 vCPUs (AMD EPYC).", "HSE06+D3(BJ) single point of a cluster on its slab, with the search for lower states, in the DFT code (105 atoms): 85 s on one H100.", "r²SCAN+rVV10 single point of a clean slab, with the search for lower states, in the DFT code (104 atoms): 263 s on 16 vCPUs (Intel Xeon 6975P-C).", "r²SCAN+rVV10 states of a free atom in the DFT code (1 atoms): 275 s on 8 vCPUs (AMD EPYC).", "r²SCAN+rVV10 relaxation of a bulk metal in the DFT code, 2 runs (1 to 2 atoms): 14 to 17 s each on 8 vCPUs (AMD EPYC).", "r²SCAN+rVV10 single point of a clean slab, for its band edges, in the DFT code (104 atoms): 12 s on 32 vCPUs (AMD EPYC).", "PBEsol single point of a clean slab, with the search for lower states, in the DFT code (104 atoms): 112 s on 16 vCPUs (Intel Xeon).", "PBEsol states of a free atom in the DFT code (1 atoms): 52 s on 8 vCPUs (AMD EPYC).", "PBEsol relaxation of a bulk metal in the DFT code, 2 runs (1 to 2 atoms): 7 to 13 s each on 8 vCPUs (AMD EPYC).", "rev-vdW-DF2 single point of a clean slab, with the search for lower states, in the DFT code (104 atoms): 157 s on 16 vCPUs (AMD EPYC 9755).", "rev-vdW-DF2 states of a free atom in the DFT code (1 atoms): 67 s on 8 vCPUs (AMD EPYC).", "rev-vdW-DF2 relaxation of a bulk metal in the DFT code, 2 runs (1 to 2 atoms): 10 to 15 s each on 8 vCPUs (AMD EPYC).", "HSE06+D3(BJ) single point of a clean slab, with the search for lower states, in the DFT code (104 atoms): 1,177 s on 32 vCPUs (AMD EPYC 9755).", "HSE06+D3(BJ) states of a free atom in the DFT code (1 atoms): 136 s on 8 vCPUs (AMD EPYC).", "HSE06+D3(BJ) single point of a clean slab, for its band edges, in the DFT code (104 atoms): 167 s on 32 vCPUs (AMD EPYC 9755)."]}